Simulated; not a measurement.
{"formula": "Y3MgPd8", "space_group": "R3m", "property": "orbital make-up of the electronic states", "method": {"name": "r²SCAN, with Löwdin's projections of the states", "program": "our DFT code", "known_error": "In our tests on 61 crystals, our DFT code and VASP agreed within 0.05 eV on a centre and 1 point on a share nine times in ten, but another choice of orbitals often changes a share by 10 to 60% of itself, and typically moves a centre by 0.1 eV, or by 0.3 for an early metal's d and 0.7 for a metal's p."}, "notes": ["Our DFT code projects the states on free atoms' orbitals, made orthogonal by Löwdin's method, and our own script averages over energy, so counts and shares are approximate.", "A shell's centre is the mean energy of the middle 80% of its filled states, over all its element's atoms, and its marks are the means around their 10% and 90% points. Its count includes its share of the bonds, so a formally empty shell has one too.", "Energies are from the Fermi level, and states are counted down to −12 eV, or −17 for Y 4d. A shell may have gaps between its marks, so its centre is a mean and needn't be a level. Weight in a distant band can pull a mark far out, and the centre too.", "Densities of states are of both spins, and are converged to about 5%, except beside narrow peaks and in dips. Those at the Fermi level are averaged over about 0.1 eV, so beside a steep edge they take in its tail.", "The rest of the states lies in shells that aren't named, such as most elements' outer s, or in no orbital, as between the atoms. Most metals' empty p shells aren't projected on, so their neighbours' counts and shares take in part of that weight.", "The d shell of Y is wide enough to take in part of the neighbours' states, so its weight in the filled states and at the Fermi level can be too high."], "structure": {"cell": {"a": 5.367, "c": 26.353}, "sites": [["Y", "3a", 0, 0, 0], ["Y", "3a", 0, 0, 0.1285], ["Y", "3a", 0, 0, 0.5137], ["Mg", "3a", 0, 0, 0.6361], ["Pd", "3a", 0, 0, 0.318], ["Pd", "3a", 0, 0, 0.8181], ["Pd", "9b", 0.1667, 0.8333, 0.4016], ["Pd", "9b", 0.1677, 0.8323, 0.9015]], "relaxed_in": "r²SCAN", "starting_structure": "a guess, made by putting other elements into a known structure and scaling its cell"}, "values": {"filled_shells": {"Y 4d": {"electrons_per_atom": 2.0, "centre_eV": -2.67, "lower_mark_eV": -4.7, "upper_mark_eV": -0.4}, "Pd 4d": {"electrons_per_atom": 9.3, "centre_eV": -3.09, "lower_mark_eV": -4.7, "upper_mark_eV": -1.3}}, "states_at_the_fermi_level_per_eV_per_atom": 0.36, "mean_states_per_eV_per_atom_in_ranges_from_the_fermi_level": {"−1.5 to 0 eV": 0.66, "−0.3 to 0 eV": 0.46, "0 to 0.3 eV": 0.47, "0 to 1.5 eV": 0.58}, "shares_at_the_fermi_level_percent": {"Pd 4d": 39, "Y 4d": 28, "the rest": 33}, "states_at_the_fermi_level_per_eV_per_atom_of_its_element": {"Y 4d": 0.4, "Pd 4d": 0.21}}, "ground_state": {"method": "r²SCAN", "program": "our DFT code", "energy_above_hull_meV_per_atom": 112, "magnetic_order": "none"}, "notes_on_the_results": {"notes": ["Within 1.5 eV of the Fermi level the density of states, per eV and atom and averaged over about 0.1 eV, is highest (1.35) at the lower end of that range. Within 1.5 eV of the Fermi level it is lowest (0.36) at the Fermi level."]}, "run_times": {"this_property": ["Our DFT code, r²SCAN single point with density of states (12 atoms, 8×8×8 k-mesh, 14×14×14 k-mesh for the density of states): 55 s on 16 vCPUs (AMD EPYC)."]}}